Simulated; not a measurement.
{"material": "Cmcm V₂B₃(010) on Fm-3m Mg₂Si(110)", "family": "metals on semiconductors and insulators", "design": {"substrate": "Mg2Si", "film": "V2B3", "fit": 1}, "method": "One abrupt interface between two stoichiometric slabs in vacuum, at 0 K, with the film strained to the substrate. Indices are on the axes of each space group's standard setting. Each crystal was relaxed beforehand in r²SCAN+rVV10 in VASP. The learned potential PET-MAD ranked its faces and endings, and with D3 chose the arrangement, and but for magnetic metals and some other magnets set the film's thinning and inner displacements and each slab's far face, which DFT holds as they are. r²SCAN+rVV10 in our DFT code (PAW, 480 eV, dipole correction) relaxed up to 6 Å on each side of the interface, and the same atoms of each slab alone, for up to three pairs of endings. The values are those of the pair with the highest work of separation less the cost of its two cuts, which is the potential's less what the bare slabs gain in DFT. Band edges are those of the unstrained bulk crystals in HSE06, plus any spin–orbit shift from r²SCAN in VASP, lined up by the atoms' potentials in each slab's middle, and followed to the interface along any field there.", "check_against_measurements": {"summary": "The barriers were compared with published measurements on 249 pairs, whatever face was measured and with a pair's two barriers related by its measured gap, and were 0.45 eV off for electrons and 0.53 for holes (root mean square), with the largest misses on wide gaps. Their differences between two substrates under one metal beat predicting none, though for electrons only narrowly without the gaps of over 5 eV, but those between two metals on one substrate didn't: they were 0.44 eV off against 0.38, though 70% of those measured at 0.2 eV or more had the right sign. The works were compared with those of 62 pairs, mostly from liquid drops on ceramics or glass and then raised by 28% (the median by which the solid metals' calculated surface energies exceed their liquids' measured surface tensions), and were 0.76 J/m² too high on average, most of all on nitrides, SiC and diamond, and their differences were worse than predicting none (1.04 against 0.54 J/m²). The dipole is unchecked. Where two metals' barriers were calculated to differ by 0.65 eV or more, the measured difference was typically a third of that, so a ranking of metals is the calculation's, and may not hold in real contacts. The 25 electron barriers that were calculated at 0.6 eV or less, with 1.5 eV or more for holes, were 0.5 eV too low on average. About a fifth of the library was added after this comparison: most of its magnets, ordered alloys and semimetals, every crystal of over 24 atoms, and those with Pr, Nd or a noble gas. Eleven electron barriers with those metals, seven of them Cr's, were then 0.77 eV off, or 0.43 without Cr on BN, which was 2.2 eV too low. Three more were stopped unfinished.", "properties": {"electron barrier": {"bar": "missed, with an error in a change of substrate of 0.63 eV, against a bar of 0.40 and 1.31 for predicting no change", "least_change_taken_as_resolved": "0.65 eV"}, "hole barrier": {"bar": "missed, with an error in a change of substrate of 0.80 eV, against a bar of 0.40 and 1.71 for predicting no change", "least_change_taken_as_resolved": "0.8 eV"}}, "failed": {"a barrier's change between two metals on one substrate": "an error of 0.44 eV, against a bar of 0.40 and 0.38 for predicting no change", "work of separation": "an error in a change of 1.04 J/m², against a bar of 0.45 and 0.54 for predicting no change"}}, "known_limit": "Against measurements of liquid metals on crystals with a gap, this method's works of separation did worse than predicting no change. They are those of ideal, clean faces, and can be many times the measured ones, above all on diamond, SiC and nitrides. Our DFT code often warns that a k-mesh, which is shifted off Γ, lacks the crystal's symmetry. For 107 bulk crystals with that warning, the HSE06 gaps were within 0.1 eV of VASP's. Its effect on the slabs is untested.", "warnings": ["Nothing tests how far the two crystals would react in time, or whether this interface could be grown. Other faces, endings or oxygen contents can give very different values."], "caution": "Some of these results are doubtful; see the notes after them.", "substrate": {"formula": "Mg2Si", "space_group": "Fm-3m", "lattice_lengths_A": [6.322, 6.322, 6.322], "face": "(110)", "cells_in_the_ending": 1, "outer_planes_before_relaxing": "Mg₂Si, Mg₂Si at 2.2 Å", "on_the_relaxed_bare_face": "each element's outermost atom lies at a depth of 0.0 Å for Si and 0.1 Å for Mg", "hse06_gap_eV": 0.54, "r2scan_rvv10_gap_without_spin_orbit_coupling_eV": 0.4, "spin_orbit_coupling_included": false, "bare_ionisation_energy_eV": 4.21, "bare_electron_affinity_eV": 3.67}, "film": {"formula": "V2B3", "space_group": "Cmcm", "lattice_lengths_A": [3.02, 18.328, 2.968], "face": "(010)", "cells_in_the_ending": 1, "outer_planes_before_relaxing": "V, B at 0.7 Å, B at 1.6 Å, V at 2.5 Å", "on_the_relaxed_bare_face": "each element's outermost atom lies at a depth of 0.0 Å for V and 0.5 Å for B", "note": "The lattice lengths are the unstrained crystal's, and the bare levels the strained film's.", "bare_work_function_eV": 3.99}, "fit": "6 cells of V₂B₃(010) on 2 of Mg₂Si(110), with [100] along [001], in 56.5 Å² and 180 atoms; the film is strained by +4.7% and +0.4% in the plane and −0.8% along its normal", "values": {"electron_barrier_eV": 0.06, "hole_barrier_eV": 0.48, "work_of_separation_J_per_m2": 2.64, "shortest_distance_across_A": 2.12, "interface_dipole_eV": 0.26}, "standard_errors": {}, "definitions": {"electron_barrier_eV": "The substrate's conduction edge less the Fermi level.", "hole_barrier_eV": "The Fermi level less the substrate's valence edge.", "work_of_separation_J_per_m2": "The energy to part the interface into two relaxed slabs, with the film still strained.", "shortest_distance_across_A": "The shortest distance between an atom of the substrate and one of the film.", "interface_dipole_eV": "How far joining raises the film's levels against the substrate's, from where a common vacuum level puts them."}, "search": ["the learned potential PET-MAD, with D3's dispersion, relaxed 32 placings, and has a work of separation of 2.93 J/m² for this one", "Mg₂Si ends, before relaxing and in one cell of its face, in Mg₂Si, Mg₂Si at 2.2 Å", "V₂B₃ ends, before relaxing and in one cell of its face, in V, B at 0.7 Å, B at 1.6 Å, V at 2.5 Å"], "other_endings": [], "bonding": "shortest distance across 2.12 Å (B–Si, the film's atom first); contacts within 1.17 times their covalent radii and 0.7 Å of both atoms' shortest: B–Si 1.8 per nm² at 2.12 Å, V–Si 8.8 per nm² at 2.43–2.63 Å, B–Mg 3.5 per nm² at 2.58–2.59 Å, V–Mg 24.8 per nm² at 2.76–3.12 Å", "structure": {"cell_A": [[0.0, 6.322, 0.0], [-8.94, 0.0, 0.0], [0.0, 0.0, 51.84]], "symbols": "Mg Mg Si Mg Mg Si Mg Mg Si Mg Mg Si Mg Mg Si Mg Mg Si Mg Mg Si Mg Mg Si Mg Mg Si Mg Mg Si Mg Mg Si Mg Mg Si Mg Mg Si Mg Mg Si Mg Mg Si Mg Mg Si Mg Mg Si Mg Mg Si Mg Mg Si Mg Mg Si V B B V B B V B B V V B B V B B V B B V V B B V B B V B B V V B B V B B V B B V V B B V B B V B B V V B B V B B V B B V V B B V B B V B B V V B B V B B V B B V V B B V B B V B B V V B B V B B V B B V V B B V B B V B B V V B B V B B V B B V", "substrate_atoms": 60, "positions_from_the_learned_potential_A": [[-4.47, 4.61, 6.73], [-4.47, 1.7, 6.72], [-2.24, 3.16, 6.61], [-2.23, 1.61, 8.85], [-2.23, 4.72, 8.85], [-4.47, 0.0, 8.83], [-4.47, 4.74, 11.1], [-4.47, 1.58, 11.1], [-2.24, 3.16, 11.1], [-2.24, 1.58, 13.33], [-2.24, 4.74, 13.33], [-4.47, 0.0, 13.33], [-4.47, 4.74, 15.57], [-4.47, 1.58, 15.57], [-2.24, 3.16, 15.57], [-2.24, 1.58, 17.8], [-2.24, 4.74, 17.8], [-4.47, 0.0, 17.8], [-4.47, 4.74, 20.04], [-4.47, 1.58, 20.04], [-2.24, 3.16, 20.04], [-2.27, 1.57, 22.26], [-2.27, 4.73, 22.27], [-4.47, 6.32, 22.37], [-4.48, 4.69, 24.67], [-4.47, 1.62, 24.6], [-2.24, 3.16, 24.49], [-1.79, 1.87, 26.95], [-1.85, 4.77, 26.9], [-4.47, 4.98, 27.52], [-0.0, 4.61, 6.73], [-0.0, 1.7, 6.72], [-6.71, 3.16, 6.61], [-6.7, 1.61, 8.85], [-6.7, 4.72, 8.85], [-8.94, 0.0, 8.83], [0.0, 4.74, 11.1], [0.0, 1.58, 11.1], [-6.71, 3.16, 11.1], [-6.71, 1.58, 13.33], [-6.71, 4.74, 13.33], [0.0, 0.0, 13.33], [0.0, 4.74, 15.57], [0.0, 1.58, 15.57], [-6.71, 3.16, 15.57], [-6.71, 1.58, 17.8], [-6.71, 4.74, 17.8], [0.0, 0.0, 17.8], [0.0, 4.74, 20.04], [0.0, 1.58, 20.04], [-6.71, 3.16, 20.04], [-6.68, 1.57, 22.26], [-6.67, 4.74, 22.27], [-0.0, 6.31, 22.2], [-0.0, 4.73, 24.37], [-0.0, 1.66, 24.28], [-6.71, 3.16, 24.48], [-7.16, 1.87, 26.95], [-7.1, 4.76, 26.91], [-0.0, 0.11, 26.34], [-1.49, 1.77, 45.23], [-2.98, 0.18, 44.76], [-1.49, 3.35, 43.8], [-2.99, 1.77, 42.9], [-1.49, 3.35, 42.07], [-2.99, 0.19, 41.23], [-1.5, 1.77, 40.37], [-2.99, 3.35, 39.51], [-1.49, 3.35, 38.57], [-2.98, 1.77, 37.94], [-1.49, 3.35, 36.28], [-2.98, 1.77, 35.65], [-1.49, 1.77, 34.71], [-2.99, 3.35, 33.85], [-1.49, 1.77, 33.0], [-2.98, 1.77, 32.16], [-1.49, 0.19, 31.3], [-2.98, 1.76, 30.44], [-1.5, 1.76, 29.48], [-3.03, 0.18, 28.95], [-1.49, 4.93, 45.23], [-2.98, 3.34, 44.76], [-1.49, 0.19, 43.8], [-2.99, 4.93, 42.9], [-1.49, 0.19, 42.07], [-2.99, 3.35, 41.23], [-1.5, 4.93, 40.37], [-2.99, 0.19, 39.51], [-1.49, 0.19, 38.57], [-2.98, 4.93, 37.94], [-1.49, 0.19, 36.28], [-2.98, 4.93, 35.65], [-1.49, 4.93, 34.71], [-2.99, 0.19, 33.85], [-1.49, 4.93, 33.0], [-2.98, 4.93, 32.17], [-1.49, 3.34, 31.31], [-2.97, 4.94, 30.46], [-1.5, 4.93, 29.5], [-3.03, 3.36, 28.98], [-4.47, 1.77, 45.23], [-5.96, 0.18, 44.76], [-4.47, 3.35, 43.8], [-5.97, 1.77, 42.9], [-4.47, 3.35, 42.07], [-5.97, 0.19, 41.23], [-4.48, 1.77, 40.37], [-5.97, 3.35, 39.51], [-4.47, 3.35, 38.57], [-5.97, 1.77, 37.94], [-4.47, 3.35, 36.28], [-5.96, 1.77, 35.65], [-4.47, 1.77, 34.71], [-5.97, 3.35, 33.85], [-4.47, 1.77, 33.01], [-5.97, 1.77, 32.16], [-4.48, 0.19, 31.34], [-5.97, 1.76, 30.44], [-4.47, 1.76, 29.54], [-5.92, 0.18, 28.95], [-4.47, 4.93, 45.23], [-5.96, 3.34, 44.76], [-4.47, 0.19, 43.8], [-5.97, 4.93, 42.9], [-4.47, 0.19, 42.07], [-5.97, 3.35, 41.23], [-4.48, 4.93, 40.37], [-5.97, 0.19, 39.51], [-4.47, 0.19, 38.57], [-5.97, 4.93, 37.94], [-4.47, 0.19, 36.28], [-5.96, 4.93, 35.65], [-4.47, 4.93, 34.71], [-5.97, 0.19, 33.85], [-4.47, 4.93, 33.01], [-5.97, 4.93, 32.17], [-4.48, 3.35, 31.34], [-5.98, 4.94, 30.46], [-4.47, 4.93, 29.62], [-5.92, 3.36, 28.98], [-7.45, 1.77, 45.23], [-0.0, 0.18, 44.76], [-7.45, 3.35, 43.8], [-0.01, 1.77, 42.9], [-7.45, 3.35, 42.07], [-0.0, 0.19, 41.23], [-7.46, 1.77, 40.37], [-0.0, 3.35, 39.51], [-7.46, 3.35, 38.57], [-0.0, 1.77, 37.94], [-7.45, 3.35, 36.28], [-0.0, 1.77, 35.65], [-7.46, 1.77, 34.71], [-0.0, 3.35, 33.85], [-7.46, 1.77, 33.0], [-0.01, 1.77, 32.13], [-7.46, 0.19, 31.3], [-0.01, 1.76, 30.39], [-7.45, 1.76, 29.48], [-0.01, 0.18, 28.8], [-7.45, 4.93, 45.23], [-0.0, 3.34, 44.76], [-7.45, 0.19, 43.8], [-0.01, 4.93, 42.9], [-7.45, 0.19, 42.07], [-0.0, 3.35, 41.23], [-7.46, 4.93, 40.37], [-0.0, 0.19, 39.51], [-7.46, 0.19, 38.57], [-0.0, 4.93, 37.94], [-7.45, 0.19, 36.28], [-0.0, 4.93, 35.65], [-7.46, 4.93, 34.71], [-0.0, 0.19, 33.85], [-7.46, 4.93, 33.0], [-0.0, 4.93, 32.14], [-7.46, 3.34, 31.31], [-0.0, 4.94, 30.4], [-7.45, 4.93, 29.49], [-0.0, 3.36, 28.91]], "relaxed_positions_A": [[-4.47, 4.61, 6.73], [-4.47, 1.7, 6.72], [-2.24, 3.16, 6.61], [-2.23, 1.61, 8.85], [-2.23, 4.72, 8.85], [-4.47, 0.0, 8.83], [-4.47, 4.74, 11.1], [-4.47, 1.58, 11.1], [-2.24, 3.16, 11.1], [-2.24, 1.58, 13.33], [-2.24, 4.74, 13.33], [-4.47, 0.0, 13.33], [-4.47, 4.74, 15.57], [-4.47, 1.58, 15.57], [-2.24, 3.16, 15.57], [-2.24, 1.58, 17.8], [-2.24, 4.74, 17.8], [-4.47, 0.0, 17.8], [-4.47, 4.74, 20.04], [-4.47, 1.58, 20.04], [-2.24, 3.16, 20.04], [-2.26, 1.58, 22.27], [-2.27, 4.72, 22.28], [-4.47, 6.31, 22.38], [-4.47, 4.67, 24.68], [-4.47, 1.6, 24.61], [-2.24, 3.14, 24.52], [-1.82, 1.86, 26.96], [-1.89, 4.74, 26.87], [-4.47, 5.02, 27.51], [-0.0, 4.61, 6.73], [-0.0, 1.7, 6.72], [-6.71, 3.16, 6.61], [-6.7, 1.61, 8.85], [-6.7, 4.72, 8.85], [-8.94, 0.0, 8.83], [0.0, 4.74, 11.1], [0.0, 1.58, 11.1], [-6.71, 3.16, 11.1], [-6.71, 1.58, 13.33], [-6.71, 4.74, 13.33], [0.0, 0.0, 13.33], [0.0, 4.74, 15.57], [0.0, 1.58, 15.57], [-6.71, 3.16, 15.57], [-6.71, 1.58, 17.8], [-6.71, 4.74, 17.8], [0.0, 0.0, 17.8], [0.0, 4.74, 20.04], [0.0, 1.58, 20.04], [-6.71, 3.16, 20.04], [-6.68, 1.58, 22.27], [-6.67, 4.72, 22.28], [-0.0, 6.3, 22.21], [-0.0, 4.71, 24.39], [-0.0, 1.63, 24.33], [-6.71, 3.14, 24.51], [-7.12, 1.86, 26.96], [-7.06, 4.74, 26.87], [-0.0, 0.08, 26.46], [-1.49, 1.79, 45.28], [-2.98, 0.21, 44.81], [-1.49, 3.37, 43.84], [-2.98, 1.79, 42.95], [-1.49, 3.37, 42.12], [-2.98, 0.21, 41.27], [-1.49, 1.79, 40.42], [-2.98, 3.37, 39.55], [-1.49, 3.37, 38.61], [-2.98, 1.79, 37.99], [-1.49, 3.37, 36.32], [-2.98, 1.79, 35.7], [-1.49, 1.79, 34.76], [-2.98, 3.37, 33.89], [-1.49, 1.79, 33.04], [-2.98, 1.79, 32.2], [-1.49, 0.22, 31.35], [-2.98, 1.78, 30.47], [-1.5, 1.79, 29.52], [-3.02, 0.2, 28.96], [-1.49, 4.95, 45.28], [-2.98, 3.37, 44.81], [-1.49, 0.21, 43.84], [-2.98, 4.95, 42.95], [-1.49, 0.21, 42.12], [-2.98, 3.37, 41.27], [-1.49, 4.95, 40.42], [-2.98, 0.21, 39.55], [-1.49, 0.21, 38.61], [-2.98, 4.95, 37.99], [-1.49, 0.21, 36.32], [-2.98, 4.95, 35.7], [-1.49, 4.95, 34.76], [-2.98, 0.21, 33.89], [-1.49, 4.95, 33.04], [-2.98, 4.95, 32.2], [-1.49, 3.37, 31.35], [-2.97, 4.96, 30.47], [-1.5, 4.96, 29.54], [-3.03, 3.38, 28.98], [-4.47, 1.79, 45.28], [-5.96, 0.21, 44.81], [-4.47, 3.37, 43.84], [-5.96, 1.79, 42.95], [-4.47, 3.37, 42.12], [-5.96, 0.21, 41.27], [-4.47, 1.79, 40.42], [-5.96, 3.37, 39.55], [-4.47, 3.37, 38.61], [-5.96, 1.79, 37.99], [-4.47, 3.37, 36.32], [-5.96, 1.79, 35.7], [-4.47, 1.79, 34.76], [-5.96, 3.37, 33.89], [-4.47, 1.79, 33.05], [-5.97, 1.79, 32.2], [-4.47, 0.22, 31.39], [-5.97, 1.78, 30.47], [-4.47, 1.78, 29.56], [-5.93, 0.2, 28.96], [-4.47, 4.95, 45.28], [-5.96, 3.37, 44.81], [-4.47, 0.21, 43.84], [-5.96, 4.95, 42.95], [-4.47, 0.21, 42.12], [-5.96, 3.37, 41.27], [-4.47, 4.95, 40.42], [-5.96, 0.21, 39.55], [-4.47, 0.21, 38.61], [-5.96, 4.95, 37.99], [-4.47, 0.21, 36.32], [-5.96, 4.95, 35.7], [-4.47, 4.95, 34.76], [-5.96, 0.21, 33.89], [-4.47, 4.95, 33.05], [-5.97, 4.95, 32.2], [-4.47, 3.36, 31.38], [-5.98, 4.96, 30.47], [-4.47, 4.96, 29.63], [-5.92, 3.38, 28.98], [-7.45, 1.79, 45.28], [-0.0, 0.21, 44.81], [-7.45, 3.37, 43.84], [-0.0, 1.79, 42.95], [-7.45, 3.37, 42.12], [-0.0, 0.21, 41.27], [-7.45, 1.79, 40.42], [-0.0, 3.37, 39.55], [-7.45, 3.37, 38.61], [-0.0, 1.79, 37.99], [-7.45, 3.37, 36.32], [-0.0, 1.79, 35.7], [-7.45, 1.79, 34.76], [-0.0, 3.37, 33.89], [-7.46, 1.79, 33.04], [-0.0, 1.79, 32.18], [-7.46, 0.22, 31.35], [-0.0, 1.79, 30.43], [-7.45, 1.79, 29.52], [-0.0, 0.21, 28.88], [-7.45, 4.95, 45.28], [-0.0, 3.37, 44.81], [-7.45, 0.21, 43.84], [-0.0, 4.95, 42.95], [-7.45, 0.21, 42.12], [-0.0, 3.37, 41.27], [-7.45, 4.95, 40.42], [-0.0, 0.21, 39.55], [-7.45, 0.21, 38.61], [-0.0, 4.95, 37.99], [-7.45, 0.21, 36.32], [-0.0, 4.95, 35.7], [-7.45, 4.95, 34.76], [-0.0, 0.21, 33.89], [-7.46, 4.95, 33.04], [-0.0, 4.95, 32.18], [-7.46, 3.37, 31.35], [-0.0, 4.95, 30.43], [-7.45, 4.96, 29.54], [-0.0, 3.38, 28.93]], "largest_force_eV_per_A": 0.027}, "notes_on_the_results": {"warnings": ["The joined cell has rearranged, moving an atom of Si in Mg₂Si by 1.5 Å, and another search could end elsewhere.", "The crystals have begun to react or mix, and the values include that. These atoms have lost at least half of their shortest bonds to their own crystal, and are bonded to the other: 1 Si of Mg₂Si (from Mg to B)."]}, "run_times": ["structure search with the learned potential PET-MAD and D3 (180 atoms): 170 s on 16 vCPUs (Intel Xeon).", "r²SCAN+rVV10 potentials and edges of a bulk crystal in our DFT code (3 atoms): 5 s on 16 vCPUs (AMD EPYC).", "HSE06 band edges of a bulk crystal in our DFT code (3 atoms): 7 s on 16 vCPUs (AMD EPYC).", "r²SCAN+rVV10 relaxation of a slab in our DFT code, 3 runs (60 to 180 atoms): 60 to 749 s each on 16 vCPUs (Intel Xeon).", "r²SCAN+rVV10 single point of a slab in our DFT code, 3 runs (60 to 180 atoms): 91 to 389 s each on 16 vCPUs (Intel Xeon)."]}